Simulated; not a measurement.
{"material": "ZrO2 with Ge on 12.5% of the cation sites, as a (111) film at 0% biaxial strain", "wanted": "its permittivity, stiffness and piezoelectric constants", "method": "Plane-wave PAW r²SCAN+rVV10 relaxations, in a cell of 96 sites, from starts that the learned potential PET-MAD proposed.", "no_result": "No stress-free polar phase was found for this composition, so there was no plane from which to strain a film.", "run_times": ["one phase's search with PET-MAD, and its r²SCAN+rVV10 relaxations, 3 runs (96 atoms): 393 to 583 s each on 4 vCPUs (AMD EPYC).", "one phase's search with PET-MAD, and its r²SCAN+rVV10 relaxations, 3 runs (96 atoms): 311 to 517 s each on 8 vCPUs (AMD EPYC)."]}